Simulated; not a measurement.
{"formula": "CaY2Sn2", "space_group": "P4/mbm", "property": "Bader charges", "method": {"name": "r²SCAN, with Bader's analysis of the density", "program": "our DFT code", "known_error": "In our tests on over 100 crystals, our DFT code's and VASP's mean charges of an element differed by 0.01 e in the median, and by about 0.3 e at most, in perchlorates, where our DFT code's match a calculation with all the electrons."}, "notes": ["A Bader charge is not an oxidation state: in a salt it's usually smaller, and in an alloy it also counts how the atoms share the space.", "Our own script averages the atoms' charges, and gives any maximum of the density on a bond between two like atoms of a non-metal or metalloid to those atoms.", "Electrons between the atoms, as in an electride, count as an atom's unless the density has a maximum there.", "The values leave out spin–orbit coupling."], "caution": "Some of these results are doubtful; see the notes after them.", "values": {"mean_charges_e": {"Ca": null, "Y": 1.32, "Sn": -1.9}, "mean_basin_volumes_Å3": {"Y": 22.3, "Ca": 15.5, "Sn": 41.5}, "electrons_outside_the_atoms_per_formula_unit": null}, "structure": {"cell": {"a": 8.029, "c": 4.497}, "sites": [["Y", "4g", 0.1747, 0.6747, 0], ["Ca", "2b", 0, 0, 0.5], ["Sn", "4h", 0.3738, 0.8738, 0.5]], "relaxed_in": "r²SCAN", "starting_structure": "a guess, made by putting other elements into a structure that a learned potential had relaxed, and scaling its cell"}, "ground_state": {"method": "r²SCAN", "program": "our DFT code", "energy_above_hull_meV_per_atom": 87, "magnetic_order": "none"}, "notes_on_the_results": {"notes": ["The density has maxima away from the nuclei, whose 0.12 electrons per formula unit belong to no atom.", "Some are so faint that a small change of the density could remove them. Ca has +1.27 e with them and about +1.16 without, so its charge is not settled."]}, "run_times": {"this_property": ["Our DFT code, r²SCAN single point with Bader charges (10 atoms, 300 k-points): 26 s on 4 vCPUs (AMD EPYC)."]}}